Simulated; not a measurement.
{"material": "Pm-3m BaSnO₃(110) on I-42d CuBSe₂(110)", "family": "junctions of semiconductors and insulators", "design": {"substrate": "CuBSe2", "film": "BaSnO3", "fit": 1}, "method": "One abrupt interface between two stoichiometric slabs in vacuum, at 0 K, with the film strained to the substrate. Indices are on the axes of each space group's standard setting. Each crystal was relaxed beforehand in r²SCAN+rVV10 in VASP. The learned potential PET-MAD ranked its faces and endings, and with D3 chose the arrangement, and but for magnetic metals and some other magnets set the film's thinning and inner displacements and each slab's far face, which DFT holds as they are. r²SCAN+rVV10 in our DFT code (PAW, 480 eV, dipole correction) relaxed up to 6 Å on each side of the interface, and the same atoms of each slab alone, for up to three pairs of endings. The values are those of the pair with the highest work of separation less the cost of its two cuts, which is the potential's less what the bare slabs gain in DFT. Band edges are those of the unstrained bulk crystals in HSE06, plus any spin–orbit shift from r²SCAN in VASP, lined up by the atoms' potentials in each slab's middle, and followed to the interface along any field there.", "check_against_measurements": {"summary": "The valence offsets were compared with published measurements on 103 pairs, whatever face was measured, and the conduction offsets on 40, many of them derived from measured gaps. They were 0.91 and 0.93 eV off (root mean square). Half of the valence offsets were within 0.38 eV, but 19 missed by over 1 eV, and the worst by 3.9 eV. Sorted afterwards, those with a face that is said to be made neutral by a partly filled plane, or with a warning of a field, did no better than predicting no change, and those with a gap of over 6 eV were about 1.2 eV off. The work and the dipole are unchecked. About a fifth of the library was added after this comparison: most of its magnets, ordered alloys and semimetals, every crystal of over 24 atoms, and those with Pr, Nd or a noble gas.", "properties": {"valence offset": {"bar": "missed, with a mean error in a change of 0.92 eV, against a bar of 0.35 and 1.76 for predicting no change", "least_change_taken_as_resolved": "0.95 eV"}, "conduction offset": {"bar": "missed, with a mean error in a change of 0.70 eV, against a bar of 0.35 and 1.42 for predicting no change", "least_change_taken_as_resolved": "0.95 eV"}}}, "known_limit": "Our DFT code often warns that a k-mesh, which is shifted off Γ, lacks the crystal's symmetry. For 107 bulk crystals with that warning, the HSE06 gaps were within 0.1 eV of VASP's. Its effect on the slabs is untested.", "warnings": ["Nothing tests how far the two crystals would react in time, or whether this interface could be grown. Other faces, endings or oxygen contents can give very different values."], "caution": "Some of these results are doubtful; see the notes after them.", "substrate": {"formula": "CuBSe2", "space_group": "I-42d", "lattice_lengths_A": [5.273, 5.273, 9.643], "face": "(110)", "cells_in_the_ending": 1, "outer_planes_before_relaxing": "CuBSe, Se at 0.3 Å, CuBSe at 2.0 Å, Se at 2.2 Å", "on_the_relaxed_bare_face": "each element's outermost atom lies at a depth of 0.0 Å for Se, 0.9 Å for Cu and 1.1 Å for B", "hse06_gap_eV": 2.34, "r2scan_rvv10_gap_without_spin_orbit_coupling_eV": 1.66, "spin_orbit_coupling_included": true, "bare_ionisation_energy_eV": 5.45, "bare_electron_affinity_eV": 3.1}, "film": {"formula": "BaSnO3", "space_group": "Pm-3m", "lattice_lengths_A": [4.123, 4.123, 4.123], "face": "(110)", "cells_in_the_ending": 1, "outer_planes_before_relaxing": "O, BaSnO at 1.5 Å, O₂ at 2.9 Å (the cut goes through a plane of O₂, and leaves it partly filled, with O)", "on_the_relaxed_bare_face": "each element's outermost atom lies at a depth of 0.0 Å for O, 1.0 Å for Ba and 1.3 Å for Sn", "note": "The lattice lengths are the unstrained crystal's, and the bare levels the strained film's.", "hse06_gap_eV": 2.58, "r2scan_rvv10_gap_without_spin_orbit_coupling_eV": 1.63, "spin_orbit_coupling_included": true, "bare_ionisation_energy_eV": 7.56, "bare_electron_affinity_eV": 4.97}, "fit": "3 cells of BaSnO₃(110) on 2 of CuBSe₂(110), with [1-11] along [1-10], in 71.9 Å² and 185 atoms; the film is strained by +4.4% and −4.5% in the plane and +0.3% along its normal", "values": {"valence_offset_eV": -2.5, "conduction_offset_eV": -2.26, "work_of_separation_J_per_m2": 1.31, "shortest_distance_across_A": 1.31, "interface_dipole_eV": -0.4, "alignment": "staggered (type II), with the lower conduction edge in BaSnO₃ and the higher valence edge in CuBSe₂"}, "standard_errors": {"valence_offset_eV": 0.2, "conduction_offset_eV": 0.2, "interface_dipole_eV": 0.2}, "definitions": {"valence_offset_eV": "The film's valence edge less the substrate's.", "conduction_offset_eV": "The film's conduction edge less the substrate's.", "work_of_separation_J_per_m2": "The energy to part the interface into two relaxed slabs, with the film still strained.", "shortest_distance_across_A": "The shortest distance between an atom of the substrate and one of the film.", "interface_dipole_eV": "How far joining raises the film's levels against the substrate's, from where a common vacuum level puts them.", "standard_errors": "Rough allowances for tied endings, a field in a slab, charge in r²SCAN's bands or a semimetal's gap on the k-mesh. They aren't statistical, and leave out the method's own error."}, "search": ["the learned potential PET-MAD, with D3's dispersion, relaxed 32 placings, and has a work of separation of 1.44 J/m² for this one", "CuBSe₂ ends, before relaxing and in one cell of its face, in CuBSe, Se at 0.3 Å, CuBSe at 2.0 Å, Se at 2.2 Å", "BaSnO₃ ends, before relaxing and in one cell of its face, in O, BaSnO at 1.5 Å, O₂ at 2.9 Å (the cut goes through a plane of O₂, and leaves it partly filled, with O)"], "other_endings": [], "bonding": "shortest distance across 1.31 Å (O–B, the film's atom first); contacts within 1.17 times their covalent radii and 0.7 Å of both atoms' shortest: O–B 2.8 per nm² at 1.31–1.33 Å, O–Se 1.4 per nm² at 1.84 Å, Sn–Se 1.4 per nm² at 2.86 Å, Ba–Se 4.2 per nm² at 3.16–3.31 Å, Ba–Cu 1.4 per nm² at 3.92 Å", "structure": {"cell_A": [[4.562, 5.899, 0.0], [-7.628, 5.899, 0.0], [0.0, 0.0, 51.84]], "symbols": "Se Cu B Se Se Cu B Se Se Cu B Se Se Cu B Se Se Cu B Se Se Cu B Se Se Cu B Se Se Cu B Se Se Cu B Se Se Cu B Se Se Cu B Se Se Cu B Se Se Cu B Se Se Cu B Se Se Cu B Se Se Cu B Se Se Cu B Se Se Cu B Se Se Cu B Se Se Cu B Se O Ba Sn O O O Ba Sn O O O Ba Sn O O O Ba Sn O O O Ba Sn O O O Ba Sn O O O Ba Sn O O O Ba Sn O O O Ba Sn O O O Ba Sn O O O Ba Sn O O O Ba Sn O O O Ba Sn O O O Ba Sn O O O Ba Sn O O O Ba Sn O O O Ba Sn O O O Ba Sn O O O Ba Sn O O O Ba Sn O O O Ba Sn O O", "substrate_atoms": 80, "positions_from_the_learned_potential_A": [[-2.4, 6.85, 6.52], [-4.2, 5.71, 7.45], [-2.07, 8.46, 7.52], [1.32, 3.39, 7.17], [-3.29, 9.52, 8.71], [-1.66, 6.12, 8.68], [-5.27, 8.84, 8.89], [-5.45, 6.77, 9.1], [1.47, 3.82, 10.59], [-2.26, 8.86, 10.77], [-4.59, 5.89, 10.77], [-2.6, 6.51, 10.9], [-5.64, 6.5, 12.45], [2.28, 2.95, 12.62], [-1.53, 5.9, 12.62], [-3.15, 9.72, 12.79], [-2.38, 6.77, 14.31], [-4.58, 5.9, 14.49], [-2.3, 8.85, 14.49], [1.22, 3.55, 14.66], [-3.36, 9.45, 16.18], [-1.53, 5.9, 16.35], [2.28, 2.95, 16.35], [-5.43, 6.77, 16.52], [1.43, 3.82, 18.04], [-2.3, 8.85, 18.21], [-4.58, 5.9, 18.21], [-2.59, 6.5, 18.39], [-5.66, 6.53, 19.91], [2.26, 2.97, 20.11], [-1.52, 5.89, 20.05], [-3.17, 9.77, 20.18], [-2.49, 6.82, 21.59], [-4.69, 5.88, 21.98], [-2.25, 8.88, 21.79], [1.4, 3.55, 22.21], [-3.09, 9.36, 23.53], [-7.3, 5.79, 23.59], [-5.03, 8.76, 24.0], [-5.21, 6.67, 24.12], [-0.87, 0.95, 6.52], [1.89, 5.71, 7.45], [-0.53, 2.56, 7.52], [-0.21, 9.29, 7.17], [-1.76, 3.62, 8.71], [-0.13, 0.22, 8.68], [-3.74, 2.94, 8.89], [0.65, 6.77, 9.1], [-4.63, 3.82, 10.59], [-0.73, 2.96, 10.77], [1.51, 5.89, 10.77], [3.5, 6.51, 10.9], [0.46, 6.5, 12.45], [-3.81, 2.95, 12.62], [-0.0, 0.0, 12.62], [-1.61, 3.82, 12.79], [-0.85, 0.87, 14.31], [1.51, 5.9, 14.49], [-0.77, 2.95, 14.49], [-0.31, 9.45, 14.66], [-1.83, 3.55, 16.18], [-0.0, 0.0, 16.35], [-3.81, 2.95, 16.35], [0.67, 6.77, 16.52], [-4.66, 3.82, 18.04], [-0.77, 2.95, 18.21], [1.51, 5.9, 18.21], [3.5, 6.5, 18.39], [0.48, 6.48, 19.93], [-3.69, 2.91, 20.03], [-0.02, 0.03, 20.1], [-1.54, 3.82, 20.34], [-0.86, 0.9, 21.83], [1.42, 5.94, 22.1], [-0.53, 2.98, 22.06], [-0.29, 9.42, 22.04], [-1.73, 3.61, 23.64], [-1.37, 5.81, 23.27], [-0.01, 8.74, 24.0], [0.48, 6.78, 24.14], [-0.33, 9.54, 45.32], [-2.44, 8.3, 44.32], [-4.83, 5.14, 44.07], [-2.79, 5.56, 44.23], [-4.71, 6.77, 42.8], [-0.41, 9.73, 42.53], [-2.81, 5.24, 41.18], [-4.59, 8.16, 41.22], [-2.56, 8.15, 41.23], [-0.4, 9.63, 39.76], [-4.72, 6.68, 39.76], [-2.56, 8.16, 38.29], [-4.84, 5.21, 38.29], [-2.81, 5.21, 38.29], [-4.72, 6.68, 36.83], [-0.4, 9.63, 36.83], [-2.81, 5.21, 35.37], [-4.59, 8.16, 35.37], [-2.56, 8.16, 35.37], [-0.4, 9.63, 33.91], [-4.72, 6.68, 33.91], [-2.56, 8.16, 32.45], [-4.84, 5.21, 32.45], [-2.81, 5.21, 32.45], [-4.72, 6.68, 30.98], [-0.4, 9.63, 30.98], [-2.83, 5.22, 29.62], [-4.58, 8.18, 29.52], [-2.54, 8.22, 29.49], [-4.79, 3.73, 28.02], [-4.59, 6.73, 27.97], [-2.55, 8.23, 26.64], [-4.76, 5.19, 26.59], [-2.76, 5.41, 26.27], [-0.19, 9.43, 25.08], [-4.4, 9.54, 45.32], [1.13, 2.4, 44.32], [3.29, 5.14, 44.07], [-6.85, 5.56, 44.23], [3.42, 6.77, 42.8], [-4.47, 9.73, 42.53], [-2.31, 11.14, 41.18], [-1.02, 2.26, 41.22], [1.01, 2.25, 41.23], [-4.47, 9.63, 39.76], [3.41, 6.68, 39.76], [1.0, 2.26, 38.29], [3.28, 5.21, 38.29], [-2.31, 11.11, 38.29], [3.41, 6.68, 36.83], [-4.47, 9.63, 36.83], [-2.31, 11.11, 35.37], [-1.03, 2.26, 35.37], [1.0, 2.26, 35.37], [-4.47, 9.63, 33.91], [3.41, 6.68, 33.91], [1.0, 2.26, 32.45], [3.28, 5.21, 32.45], [-2.31, 11.11, 32.45], [3.41, 6.68, 30.98], [-4.47, 9.63, 30.98], [-2.35, 11.09, 29.51], [-1.03, 2.25, 29.58], [1.02, 2.3, 29.47], [-4.43, 9.61, 27.97], [3.44, 6.72, 28.1], [0.89, 2.11, 26.76], [3.18, 5.17, 26.39], [-2.17, 11.05, 26.65], [2.37, 3.45, 25.16], [-0.83, 3.64, 45.32], [-2.93, 2.4, 44.32], [-0.77, 5.14, 44.07], [1.27, 5.56, 44.23], [-0.65, 6.77, 42.8], [-0.91, 3.83, 42.53], [1.25, 5.24, 41.18], [-0.52, 8.16, 41.22], [1.51, 8.15, 41.23], [-0.9, 3.73, 39.76], [-0.65, 6.68, 39.76], [1.5, 8.16, 38.29], [-0.78, 5.21, 38.29], [1.25, 5.21, 38.29], [-0.65, 6.68, 36.83], [-0.9, 3.73, 36.83], [1.25, 5.21, 35.37], [-0.53, 8.16, 35.37], [1.5, 8.16, 35.37], [-0.9, 3.73, 33.91], [-0.65, 6.68, 33.91], [1.5, 8.16, 32.45], [-0.78, 5.21, 32.45], [1.25, 5.21, 32.45], [-0.65, 6.68, 30.98], [-0.9, 3.73, 30.98], [1.3, 5.22, 29.56], [-0.53, 8.16, 29.55], [1.48, 8.09, 29.56], [-1.1, 3.72, 28.08], [-0.77, 6.76, 27.94], [1.56, 8.07, 26.81], [-0.82, 5.12, 26.66], [1.13, 5.19, 26.87], [-0.89, 3.44, 25.26]], "relaxed_positions_A": [[-2.4, 6.85, 6.52], [-4.2, 5.71, 7.45], [-2.07, 8.46, 7.52], [1.32, 3.39, 7.17], [-3.29, 9.52, 8.71], [-1.66, 6.12, 8.68], [-5.27, 8.84, 8.89], [-5.45, 6.77, 9.1], [1.47, 3.82, 10.59], [-2.26, 8.86, 10.77], [-4.59, 5.89, 10.77], [-2.6, 6.51, 10.9], [-5.64, 6.5, 12.45], [2.28, 2.95, 12.62], [-1.53, 5.9, 12.62], [-3.15, 9.72, 12.79], [-2.38, 6.77, 14.31], [-4.58, 5.9, 14.49], [-2.3, 8.85, 14.49], [1.22, 3.55, 14.66], [-3.36, 9.45, 16.18], [-1.53, 5.9, 16.35], [2.28, 2.95, 16.35], [-5.43, 6.77, 16.52], [1.43, 3.82, 18.04], [-2.3, 8.85, 18.21], [-4.58, 5.9, 18.21], [-2.59, 6.5, 18.39], [-5.66, 6.52, 19.92], [2.26, 2.97, 20.11], [-1.51, 5.88, 20.04], [-3.17, 9.76, 20.18], [-2.48, 6.82, 21.59], [-4.66, 5.84, 21.98], [-2.23, 8.88, 21.77], [1.38, 3.53, 22.24], [-3.08, 9.35, 23.53], [-7.32, 5.78, 23.58], [-5.02, 8.76, 24.01], [-5.22, 6.66, 24.14], [-0.87, 0.95, 6.52], [1.89, 5.71, 7.45], [-0.53, 2.56, 7.52], [-0.21, 9.29, 7.17], [-1.76, 3.62, 8.71], [-0.13, 0.22, 8.68], [-3.74, 2.94, 8.89], [0.65, 6.77, 9.1], [-4.63, 3.82, 10.59], [-0.73, 2.96, 10.77], [1.51, 5.89, 10.77], [3.5, 6.51, 10.9], [0.46, 6.5, 12.45], [-3.81, 2.95, 12.62], [0.0, 0.0, 12.62], [-1.61, 3.82, 12.79], [-0.85, 0.87, 14.31], [1.51, 5.9, 14.49], [-0.77, 2.95, 14.49], [-0.31, 9.45, 14.66], [-1.83, 3.55, 16.18], [0.0, 0.0, 16.35], [-3.81, 2.95, 16.35], [0.67, 6.77, 16.52], [-4.66, 3.82, 18.04], [-0.77, 2.95, 18.21], [1.51, 5.9, 18.21], [3.5, 6.5, 18.39], [0.48, 6.47, 19.93], [-3.7, 2.91, 20.02], [-0.02, 0.02, 20.09], [-1.54, 3.81, 20.34], [-0.87, 0.9, 21.83], [1.44, 5.91, 22.1], [-0.56, 2.98, 22.06], [-0.26, 9.4, 22.06], [-1.76, 3.61, 23.66], [-1.43, 5.81, 23.32], [-0.03, 8.7, 24.02], [0.45, 6.74, 24.16], [-0.33, 9.57, 45.32], [-2.43, 8.32, 44.32], [-4.83, 5.17, 44.07], [-2.78, 5.58, 44.23], [-4.71, 6.79, 42.8], [-0.4, 9.76, 42.53], [-2.81, 5.27, 41.18], [-4.58, 8.19, 41.22], [-2.55, 8.17, 41.23], [-0.4, 9.66, 39.75], [-4.71, 6.71, 39.75], [-2.56, 8.18, 38.29], [-4.84, 5.24, 38.29], [-2.81, 5.24, 38.29], [-4.71, 6.71, 36.83], [-0.4, 9.66, 36.83], [-2.81, 5.24, 35.37], [-4.59, 8.18, 35.37], [-2.56, 8.18, 35.37], [-0.4, 9.66, 33.9], [-4.71, 6.71, 33.9], [-2.56, 8.18, 32.44], [-4.84, 5.24, 32.44], [-2.81, 5.24, 32.44], [-4.71, 6.71, 30.98], [-0.4, 9.66, 30.98], [-2.83, 5.25, 29.56], [-4.58, 8.21, 29.49], [-2.54, 8.24, 29.51], [-4.77, 3.74, 28.03], [-4.61, 6.74, 27.97], [-2.56, 8.24, 26.61], [-4.78, 5.19, 26.55], [-2.77, 5.39, 26.33], [-0.21, 9.4, 25.11], [-4.39, 9.57, 45.32], [1.13, 2.43, 44.32], [3.3, 5.17, 44.07], [-6.85, 5.58, 44.23], [3.42, 6.79, 42.8], [-4.47, 9.76, 42.53], [-2.31, 11.17, 41.18], [-1.02, 2.29, 41.22], [1.01, 2.27, 41.23], [-4.46, 9.66, 39.75], [3.41, 6.71, 39.75], [1.01, 2.29, 38.29], [3.29, 5.24, 38.29], [-2.31, 11.13, 38.29], [3.41, 6.71, 36.83], [-4.46, 9.66, 36.83], [-2.31, 11.13, 35.37], [-1.02, 2.29, 35.37], [1.01, 2.29, 35.37], [-4.46, 9.66, 33.9], [3.41, 6.71, 33.9], [1.01, 2.29, 32.44], [3.29, 5.24, 32.44], [-2.31, 11.13, 32.44], [3.41, 6.71, 30.98], [-4.46, 9.66, 30.98], [-2.35, 11.12, 29.46], [-1.03, 2.28, 29.57], [1.03, 2.33, 29.5], [-4.42, 9.64, 27.97], [3.45, 6.75, 28.13], [0.89, 2.12, 26.74], [3.17, 5.2, 26.34], [-2.17, 11.02, 26.7], [2.41, 3.45, 25.19], [-0.83, 3.67, 45.32], [-2.93, 2.43, 44.32], [-0.76, 5.17, 44.07], [1.28, 5.58, 44.23], [-0.64, 6.79, 42.8], [-0.9, 3.86, 42.53], [1.25, 5.27, 41.18], [-0.52, 8.19, 41.22], [1.51, 8.17, 41.23], [-0.9, 3.76, 39.75], [-0.65, 6.71, 39.75], [1.51, 8.18, 38.29], [-0.77, 5.24, 38.29], [1.26, 5.24, 38.29], [-0.65, 6.71, 36.83], [-0.9, 3.76, 36.83], [1.26, 5.24, 35.37], [-0.52, 8.18, 35.37], [1.51, 8.18, 35.37], [-0.9, 3.76, 33.9], [-0.65, 6.71, 33.9], [1.51, 8.18, 32.44], [-0.77, 5.24, 32.44], [1.26, 5.24, 32.44], [-0.65, 6.71, 30.98], [-0.9, 3.76, 30.98], [1.3, 5.25, 29.53], [-0.52, 8.19, 29.53], [1.48, 8.11, 29.58], [-1.09, 3.75, 28.09], [-0.76, 6.78, 27.95], [1.58, 8.09, 26.79], [-0.8, 5.14, 26.63], [1.13, 5.17, 26.9], [-0.88, 3.45, 25.27]], "largest_force_eV_per_A": 0.069}, "notes_on_the_results": {"warnings": ["BaSnO₃'s bare levels, and so the dipole, are those of its partly filled plane, and may be far from a real surface's. So may the line-up, where the crystals hardly bond.", "In r²SCAN's narrower gaps the two crystals' bands overlap, so charge that passes between them may make the offsets too small."]}, "run_times": ["structure search with the learned potential PET-MAD and D3 (185 atoms): 430 s on 16 vCPUs (AMD EPYC).", "r²SCAN+rVV10 potentials and edges of a bulk crystal in our DFT code, 2 runs (5 to 8 atoms): 8 to 9 s each on 16 vCPUs (AMD EPYC).", "HSE06 band edges of a bulk crystal in our DFT code, 2 runs (5 to 8 atoms): 6 to 15 s each on 16 vCPUs (AMD EPYC).", "r²SCAN+rVV10 relaxation of a slab in our DFT code, 3 runs (80 to 185 atoms): 78 to 639 s each on 16 vCPUs (Intel Xeon).", "r²SCAN+rVV10 single point of a slab in our DFT code, 3 runs (80 to 185 atoms): 76 to 438 s each on 16 vCPUs (Intel Xeon)."]}